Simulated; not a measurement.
{"series": "Local modes of Si on a site of Ga paired with another defect, in In₀.₅Ga₀.₅As, with In and Ga in alternate (001) planes (the real alloy is mostly random)", "what_changes": "the partner, with the pair's charge", "about": "These values are gathered from the members' own records, and the series may have further members that aren't given here. A pair of members is compared in the methods that have both. The methods disagree on it if two put it in opposite orders, each by more than any stated margin, and it's otherwise too close to tell if one is within that margin. Signs are counted likewise. A percentage is null where the mean size is within the margin. Agreement between methods doesn't show that they're right.", "quantities": [{"quantity": "the harmonic wavenumber of the highest local vibrational mode of the defect's light atoms and their neighbours, in cm⁻¹", "methods_and_checks": ["Plane-wave PAW DFT in VASP, by finite displacements, in cells of 64 to 224 sites. Each method relaxes the defect itself, on one fixed lattice. A mode counts as local only outside the host's phonon bands, so a defect with none may still vibrate faster than one whose mode lies in a gap between them. Another method's value is for the mode that is highest in r²SCAN, though it may not be that method's own highest. It's r²SCAN's value times their ratio, which may be from a smaller cell or fewer k-points. A small v is a vacancy. For modes of heavier atoms, r²SCAN passed a check against 45 measured lines in semiconductors, with none in an oxide. It found no mode for one. Its harmonic values of the rest were 2.0% off on average and 9% at worst, and its changes between defects in one host were 8% off, with the right sign in 269 of the 270 that were over 3%. HSE06 was about 2% off, and PBEsol and RPBE 3 to 4% too low."], "members": [{"member": "Si_Ga–v_As(0)", "note": "In r²SCAN it lies 13% above the host's phonon bands. The light atom with the largest share is Si (70%), which is nearest to As at 2.45 Å and As at 2.48 Å.", "r²SCAN": 302.0, "HSE06": 309.0, "PBEsol": 301.0, "RPBE": 308.0}, {"member": "Si_Ga–v_In(0)", "note": "In r²SCAN it lies 32% above the host's phonon bands. The light atom with the largest share is Si (83%), which is nearest to As at 2.40 Å and As at 2.42 Å. A small gap between its levels may soften it.", "r²SCAN": 353.0, "HSE06": 367.0, "PBEsol": 335.0, "RPBE": 350.0}, {"member": "Si_Ga–Zn_Ga(0)", "note": "In r²SCAN it lies 37% above the host's phonon bands. The light atom with the largest share is Si (83%), which is nearest to As at 2.38 Å and As at 2.41 Å.", "r²SCAN": 366.0, "HSE06": 377.0, "PBEsol": 363.0, "RPBE": 372.0}], "agreement": {"margin": 10.0, "all methods": {"on_each_member's_sign": {"agree": 3, "disagree": 0}, "on_each_pair's_order": {"agree": 2, "disagree": 0, "too_close_to_tell": 1}}, "HSE06 against r²SCAN": {"on_each_member's_sign": {"agree": 3, "disagree": 0}, "on_each_pair's_order": {"agree": 2, "disagree": 0, "too_close_to_tell": 1}, "mean_difference": 10.7, "mean_absolute_difference_as_percent_of_the_mean_size": 3.1, "mean_absolute_difference_in_changes_between_members_as_percent_of_their_mean_size": 10.9}, "PBEsol against r²SCAN": {"on_each_member's_sign": {"agree": 3, "disagree": 0}, "on_each_pair's_order": {"agree": 3, "disagree": 0}, "mean_difference": -7.33, "mean_absolute_difference_as_percent_of_the_mean_size": 2.2, "mean_absolute_difference_in_changes_between_members_as_percent_of_their_mean_size": 26.6}, "RPBE against r²SCAN": {"on_each_member's_sign": {"agree": 3, "disagree": 0}, "on_each_pair's_order": {"agree": 3, "disagree": 0}, "mean_difference": 3.0, "mean_absolute_difference_as_percent_of_the_mean_size": 1.5, "mean_absolute_difference_in_changes_between_members_as_percent_of_their_mean_size": 14.1}}}]}